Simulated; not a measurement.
{"material": "R-3m As(0001) on P-4m2 InGaSb₂(100) [zincblende (110)]", "family": "metals on semiconductors and insulators", "design": {"substrate": "InGaSb2", "film": "As", "fit": 1}, "method": "One abrupt interface between two stoichiometric slabs in vacuum, at 0 K, with the film strained to the substrate. Indices are on the axes of each space group's standard setting. Each crystal was relaxed beforehand in r²SCAN+rVV10 in VASP. The learned potential PET-MAD ranked its faces and endings, and with D3 chose the arrangement, and but for magnetic metals and some other magnets set the film's thinning and inner displacements and each slab's far face, which DFT holds as they are. r²SCAN+rVV10 in our DFT code (PAW, 480 eV, dipole correction) relaxed up to 6 Å on each side of the interface, and the same atoms of each slab alone, for up to three pairs of endings. The values are those of the pair with the highest work of separation less the cost of its two cuts, which is the potential's less what the bare slabs gain in DFT. Band edges are those of the unstrained bulk crystals in HSE06, plus any spin–orbit shift from r²SCAN in VASP, lined up by the atoms' potentials in each slab's middle, and followed to the interface along any field there.", "check_against_measurements": {"summary": "The barriers were compared with published measurements on 249 pairs, whatever face was measured and with a pair's two barriers related by its measured gap, and were 0.45 eV off for electrons and 0.53 for holes (root mean square), with the largest misses on wide gaps. Their differences between two substrates under one metal beat predicting none, though for electrons only narrowly without the gaps of over 5 eV, but those between two metals on one substrate didn't: they were 0.44 eV off against 0.38, though 70% of those measured at 0.2 eV or more had the right sign. The works were compared with those of 62 pairs, mostly from liquid drops on ceramics or glass and then raised by 28% (the median by which the solid metals' calculated surface energies exceed their liquids' measured surface tensions), and were 0.76 J/m² too high on average, most of all on nitrides, SiC and diamond, and their differences were worse than predicting none (1.04 against 0.54 J/m²). The dipole is unchecked. Where two metals' barriers were calculated to differ by 0.65 eV or more, the measured difference was typically a third of that, so a ranking of metals is the calculation's, and may not hold in real contacts. The 25 electron barriers that were calculated at 0.6 eV or less, with 1.5 eV or more for holes, were 0.5 eV too low on average. About a fifth of the library was added after this comparison: most of its magnets, ordered alloys and semimetals, every crystal of over 24 atoms, and those with Pr, Nd or a noble gas. Eleven electron barriers with those metals, seven of them Cr's, were then 0.77 eV off, or 0.43 without Cr on BN, which was 2.2 eV too low. Three more were stopped unfinished.", "properties": {"electron barrier": {"bar": "missed, with an error in a change of substrate of 0.63 eV, against a bar of 0.40 and 1.31 for predicting no change", "least_change_taken_as_resolved": "0.65 eV"}, "hole barrier": {"bar": "missed, with an error in a change of substrate of 0.80 eV, against a bar of 0.40 and 1.71 for predicting no change", "least_change_taken_as_resolved": "0.8 eV"}}, "failed": {"a barrier's change between two metals on one substrate": "an error of 0.44 eV, against a bar of 0.40 and 0.38 for predicting no change", "work of separation": "an error in a change of 1.04 J/m², against a bar of 0.45 and 0.54 for predicting no change"}}, "known_limit": "Against measurements of liquid metals on crystals with a gap, this method's works of separation did worse than predicting no change. They are those of ideal, clean faces, and can be many times the measured ones, above all on diamond, SiC and nitrides.", "warnings": ["Under this face, InGaSb₂'s ordered cell has planes with unlike shares of In and Ga, where a random alloy's are alike. So its bare levels and the values belong to this ordering and ending, and needn't be the alloy's.", "InGaSb₂ is a small ordered cell, which stands for a crystal whose mixed atoms are usually disordered. Its gap and band edges may differ from a random one's by a few tenths of an eV.", "Nothing tests how far the two crystals would react in time, or whether this interface could be grown. Other faces, endings or oxygen contents can give very different values."], "caution": "Some of these results are doubtful; see the notes after them.", "substrate": {"formula": "InGaSb2", "space_group": "P-4m2", "lattice_lengths_A": [4.445, 4.445, 6.388], "face": "(100)", "cells_in_the_ending": 1, "outer_planes_before_relaxing": "InSb, GaSb at 2.2 Å", "on_the_relaxed_bare_face": "each element's outermost atom lies at a depth of 0.0 Å for Sb, 0.7 Å for In and 2.4 Å for Ga", "hse06_gap_eV": 0.11, "r2scan_rvv10_gap_without_spin_orbit_coupling_eV": 0.06, "spin_orbit_coupling_included": true, "bare_ionisation_energy_eV": 4.44, "bare_electron_affinity_eV": 4.32}, "film": {"formula": "As", "space_group": "R-3m", "lattice_lengths_A": [3.765, 3.765, 10.711], "face": "(0001)", "cells_in_the_ending": 1, "outer_planes_before_relaxing": "As, As at 1.3 Å", "note": "The lattice lengths are the unstrained crystal's, and the bare levels the strained film's.", "bare_work_function_eV": 4.33}, "fit": "12 cells of As(0001) on 5 of InGaSb₂(100), with [2-1-10] along [02-1], in 142.0 Å² and 196 atoms; the film is strained by −0.4% and −3.3% in the plane and +4.2% along its normal", "values": {"electron_barrier_eV": -0.09, "hole_barrier_eV": 0.21, "work_of_separation_J_per_m2": 0.27, "shortest_distance_across_A": 3.23, "interface_dipole_eV": 0.1}, "standard_errors": {"electron_barrier_eV": 0.2, "hole_barrier_eV": 0.2, "interface_dipole_eV": 0.2}, "definitions": {"electron_barrier_eV": "The substrate's conduction edge less the Fermi level.", "hole_barrier_eV": "The Fermi level less the substrate's valence edge.", "work_of_separation_J_per_m2": "The energy to part the interface into two relaxed slabs, with the film still strained.", "shortest_distance_across_A": "The shortest distance between an atom of the substrate and one of the film.", "interface_dipole_eV": "How far joining raises the film's levels against the substrate's, from where a common vacuum level puts them.", "standard_errors": "Rough allowances for tied endings, a field in a slab, charge in r²SCAN's bands or a semimetal's gap on the k-mesh. They aren't statistical, and leave out the method's own error."}, "search": ["the learned potential PET-MAD, with D3's dispersion, relaxed 32 placings of 2 pairs of endings, and has a work of separation of 0.28 J/m² for this one", "InGaSb₂ ends, before relaxing and in one cell of its face, in InSb, GaSb at 2.2 Å", "As ends, before relaxing and in one cell of its face, in As, As at 1.3 Å", "InGaSb₂'s indices are on its ordered cell's axes, and its (100) is the (110) face of its parent zincblende"], "other_endings": ["in the same DFT with InGaSb₂ ending in GaSb, InSb at 2.2 Å, which ranks 0.04 J/m² behind: electron barrier −0.22 eV, hole barrier 0.33 eV, dipole +0.08 eV and work of separation 0.23 J/m², with a bare ionisation energy of 4.58 eV for InGaSb₂ and As–Sb nearest across (its joined cell's furthest atom, of Ga, moved 0.71 Å; less sure, for charge in r²SCAN's own bands and a negative barrier)"], "bonding": "shortest distance across 3.23 Å (As–In, the film's atom first); contacts within 1.17 times their covalent radii and 0.7 Å of both atoms' shortest: none", "structure": {"cell_A": [[-8.889, 6.388, 0.0], [-4.445, -12.776, 0.0], [0.0, 0.0, 50.4]], "symbols": "Ga Sb In Sb Ga Sb In Sb Ga Sb In Sb Ga Sb In Sb Ga Sb In Sb Ga Sb In Sb Ga Sb In Sb Ga Sb In Sb Ga Sb In Sb Ga Sb In Sb Ga Sb In Sb Ga Sb In Sb Ga Sb In Sb Ga Sb In Sb Ga Sb In Sb Ga Sb In Sb Ga Sb In Sb Ga Sb In Sb Ga Sb In Sb Ga Sb In Sb Ga Sb In Sb Ga Sb In Sb Ga Sb In Sb Ga Sb In Sb Ga Sb In Sb As As As As As As As As As As As As As As As As As As As As As As As As As As As As As As As As As As As As As As As As As As As As As As As As As As As As As As As As As As As As As As As As As As As As As As As As As As As As As As As As As As As As As As As As As As As As As As As As", "substrate_atoms": 100, "positions_from_the_learned_potential_A": [[-6.67, -3.63, 7.63], [-8.89, -4.83, 6.77], [-8.89, -6.31, 9.2], [-6.67, -1.65, 9.36], [-6.67, -3.19, 11.53], [-8.89, -4.68, 11.53], [-8.89, -6.39, 13.75], [-6.67, -1.71, 13.75], [-6.67, -3.19, 15.98], [-8.89, -4.68, 15.98], [-8.89, -6.39, 18.2], [-6.67, -1.71, 18.2], [-6.67, -3.19, 20.42], [-8.89, -4.68, 20.42], [-8.91, -6.36, 22.67], [-6.67, -1.71, 22.64], [-6.68, -3.1, 24.93], [-8.89, -4.63, 24.91], [-8.93, -6.78, 26.7], [-6.68, -1.89, 27.3], [-6.67, 2.76, 7.63], [-8.89, 1.56, 6.77], [-8.89, 0.08, 9.2], [-6.67, 4.74, 9.36], [-6.67, 3.19, 11.53], [-8.89, 1.71, 11.53], [-8.89, -0.0, 13.75], [-6.67, 4.68, 13.75], [-6.67, 3.19, 15.98], [-8.89, 1.71, 15.98], [-8.89, -0.0, 18.2], [-6.67, 4.68, 18.2], [-6.67, 3.19, 20.42], [-8.89, 1.71, 20.42], [-8.88, 0.02, 22.67], [-6.68, 4.68, 22.63], [-6.69, 3.24, 24.88], [-8.91, 1.74, 24.9], [-8.93, -0.32, 26.81], [-6.75, 4.5, 27.2], [-2.23, -3.63, 7.63], [-4.45, -4.83, 6.77], [-4.44, -6.31, 9.2], [-2.22, -1.65, 9.36], [-2.22, -3.19, 11.53], [-4.44, -4.68, 11.53], [-4.44, -6.39, 13.75], [-2.22, -1.71, 13.75], [-2.22, -3.19, 15.98], [-4.44, -4.68, 15.98], [-4.44, -6.39, 18.2], [-2.22, -1.71, 18.2], [-2.22, -3.19, 20.42], [-4.44, -4.68, 20.42], [-4.44, -6.34, 22.7], [-2.24, -1.72, 22.64], [-2.24, -3.14, 24.92], [-4.47, -4.63, 24.96], [-4.47, -6.72, 26.84], [-2.19, -1.82, 27.23], [-6.67, -10.02, 7.63], [-4.45, 1.56, 6.77], [-4.44, 0.08, 9.2], [-6.67, -8.04, 9.36], [-6.67, -9.58, 11.53], [-4.44, 1.71, 11.53], [-4.44, -0.0, 13.75], [-6.67, -8.1, 13.75], [-6.67, -9.58, 15.98], [-4.44, 1.71, 15.98], [-4.44, -0.0, 18.2], [-6.67, -8.1, 18.2], [-6.67, -9.58, 20.42], [-4.44, 1.71, 20.42], [-4.45, 0.01, 22.65], [-6.68, -8.05, 22.58], [-6.69, -9.48, 24.82], [-4.46, 1.77, 24.86], [-4.46, -0.33, 26.69], [-6.69, -8.35, 27.21], [-11.11, -3.63, 7.63], [-4.45, -11.22, 6.77], [-4.44, -12.7, 9.2], [-11.11, -1.65, 9.36], [-11.11, -3.19, 11.53], [-4.44, -11.07, 11.53], [0.0, 0.0, 13.75], [-11.11, -1.71, 13.75], [-11.11, -3.19, 15.98], [-4.44, -11.07, 15.98], [0.0, 0.0, 18.2], [-11.11, -1.71, 18.2], [-11.11, -3.19, 20.42], [-4.44, -11.07, 20.42], [-0.01, 0.0, 22.64], [-11.11, -1.68, 22.61], [-11.08, -3.11, 24.86], [-4.45, -10.93, 24.79], [-8.89, 6.1, 26.53], [-11.15, -1.94, 27.24], [-1.21, -2.93, 43.63], [-8.87, 5.23, 42.3], [-12.17, -5.82, 39.42], [-1.32, -2.99, 38.11], [-8.97, 5.18, 35.7], [-12.2, -5.83, 34.38], [-1.39, -3.04, 31.35], [-9.02, 5.15, 30.08], [-5.29, -11.98, 43.63], [-4.06, -10.21, 42.3], [-11.8, -2.09, 39.42], [-5.4, -12.04, 38.11], [-4.16, -10.26, 35.7], [-11.82, -2.1, 34.38], [-1.02, 0.72, 31.39], [-4.25, -10.32, 29.98], [-4.92, -8.25, 43.63], [-3.69, -6.49, 42.3], [-2.54, -4.75, 39.42], [-5.03, -8.31, 38.11], [-3.79, -6.53, 35.7], [-2.56, -4.76, 34.38], [-5.04, -8.38, 31.38], [-3.95, -6.51, 30.07], [-4.54, -4.53, 43.63], [-3.32, -2.76, 42.3], [-2.17, -1.03, 39.42], [-4.66, -4.58, 38.11], [-3.42, -2.81, 35.7], [-2.19, -1.04, 34.38], [-4.73, -4.64, 31.56], [-3.57, -2.87, 30.15], [-4.17, -0.8, 43.63], [-2.95, 0.97, 42.3], [-6.25, -10.08, 39.42], [-4.29, -0.86, 38.11], [-3.04, 0.92, 35.7], [-6.26, -10.09, 34.38], [-4.29, -0.9, 31.56], [-3.19, 0.89, 30.17], [-8.25, -9.85, 43.63], [-7.02, -8.08, 42.3], [-5.88, -6.35, 39.42], [-8.36, -9.91, 38.11], [-7.12, -8.13, 35.7], [-5.9, -6.36, 34.38], [-3.98, 2.77, 31.64], [-7.29, -8.14, 30.35], [-7.88, -6.13, 43.63], [-6.65, -4.36, 42.3], [-5.51, -2.63, 39.42], [-7.99, -6.18, 38.11], [-6.75, -4.4, 35.7], [-5.53, -2.64, 34.38], [-8.1, -6.17, 31.69], [-6.87, -4.44, 30.32], [-7.51, -2.4, 43.63], [-6.28, -0.63, 42.3], [-5.14, 1.1, 39.42], [-7.62, -2.46, 38.11], [-6.38, -0.68, 35.7], [-5.16, 1.09, 34.38], [-7.69, -2.49, 31.67], [-6.47, -0.7, 30.38], [-7.14, 1.33, 43.63], [-5.91, 3.1, 42.3], [-9.21, -7.95, 39.42], [-7.25, 1.27, 38.11], [-6.01, 3.05, 35.7], [-9.23, -7.96, 34.38], [-7.4, 1.27, 31.6], [-6.07, 2.97, 30.28], [-11.21, -7.72, 43.63], [-9.99, -5.95, 42.3], [-8.84, -4.22, 39.42], [-11.32, -7.78, 38.11], [-10.08, -6.0, 35.7], [-8.87, -4.23, 34.38], [-6.95, 4.99, 31.48], [-10.09, -6.05, 30.17], [-10.84, -4.0, 43.63], [-9.61, -2.23, 42.3], [-8.47, -0.5, 39.42], [-10.95, -4.05, 38.11], [-9.71, -2.27, 35.7], [-8.5, -0.5, 34.38], [-11.06, -4.07, 31.38], [-9.69, -2.33, 30.15], [-10.47, -0.27, 43.63], [-9.24, 1.5, 42.3], [-8.1, 3.23, 39.42], [-10.58, -0.33, 38.11], [-9.34, 1.45, 35.7], [-8.12, 3.23, 34.38], [-10.68, -0.35, 31.34], [-9.37, 1.38, 30.05]], "relaxed_positions_A": [[-6.67, -3.63, 7.63], [-8.89, -4.83, 6.77], [-8.89, -6.31, 9.2], [-6.67, -1.65, 9.36], [-6.67, -3.19, 11.53], [-8.89, -4.68, 11.53], [-8.89, -6.39, 13.75], [-6.67, -1.71, 13.75], [-6.67, -3.19, 15.98], [-8.89, -4.68, 15.98], [-8.89, -6.39, 18.2], [-6.67, -1.71, 18.2], [-6.67, -3.19, 20.42], [-8.89, -4.68, 20.42], [-8.91, -6.37, 22.67], [-6.67, -1.71, 22.64], [-6.67, -3.11, 24.92], [-8.88, -4.64, 24.91], [-8.91, -6.78, 26.69], [-6.67, -1.93, 27.31], [-6.67, 2.76, 7.63], [-8.89, 1.56, 6.77], [-8.89, 0.08, 9.2], [-6.67, 4.74, 9.36], [-6.67, 3.19, 11.53], [-8.89, 1.71, 11.53], [-8.89, 0.0, 13.75], [-6.67, 4.68, 13.75], [-6.67, 3.19, 15.98], [-8.89, 1.71, 15.98], [-8.89, 0.0, 18.2], [-6.67, 4.68, 18.2], [-6.67, 3.19, 20.42], [-8.89, 1.71, 20.42], [-8.88, 0.02, 22.67], [-6.67, 4.67, 22.63], [-6.69, 3.24, 24.88], [-8.91, 1.73, 24.92], [-8.92, -0.33, 26.81], [-6.72, 4.48, 27.23], [-2.23, -3.63, 7.63], [-4.45, -4.83, 6.77], [-4.44, -6.31, 9.2], [-2.22, -1.65, 9.36], [-2.22, -3.19, 11.53], [-4.44, -4.68, 11.53], [-4.44, -6.39, 13.75], [-2.22, -1.71, 13.75], [-2.22, -3.19, 15.98], [-4.44, -4.68, 15.98], [-4.44, -6.39, 18.2], [-2.22, -1.71, 18.2], [-2.22, -3.19, 20.42], [-4.44, -4.68, 20.42], [-4.44, -6.35, 22.69], [-2.23, -1.72, 22.65], [-2.25, -3.15, 24.91], [-4.47, -4.65, 24.97], [-4.47, -6.72, 26.89], [-2.19, -1.86, 27.25], [-6.67, -10.02, 7.63], [-4.45, 1.56, 6.77], [-4.44, 0.08, 9.2], [-6.67, -8.04, 9.36], [-6.67, -9.58, 11.53], [-4.44, 1.71, 11.53], [-4.44, 0.0, 13.75], [-6.67, -8.1, 13.75], [-6.67, -9.58, 15.98], [-4.44, 1.71, 15.98], [-4.44, 0.0, 18.2], [-6.67, -8.1, 18.2], [-6.67, -9.58, 20.42], [-4.44, 1.71, 20.42], [-4.45, 0.0, 22.66], [-6.67, -8.06, 22.6], [-6.68, -9.48, 24.83], [-4.45, 1.76, 24.88], [-4.46, -0.34, 26.7], [-6.69, -8.38, 27.24], [-11.11, -3.63, 7.63], [-4.45, -11.22, 6.77], [-4.44, -12.7, 9.2], [-11.11, -1.65, 9.36], [-11.11, -3.19, 11.53], [-4.44, -11.07, 11.53], [0.0, 0.0, 13.75], [-11.11, -1.71, 13.75], [-11.11, -3.19, 15.98], [-4.44, -11.07, 15.98], [0.0, 0.0, 18.2], [-11.11, -1.71, 18.2], [-11.11, -3.19, 20.42], [-4.44, -11.07, 20.42], [-0.01, -0.0, 22.65], [-11.11, -1.68, 22.62], [-11.09, -3.12, 24.86], [-4.44, -10.96, 24.82], [-8.89, 6.08, 26.58], [-11.14, -1.97, 27.26], [-1.19, -2.91, 43.45], [-8.85, 5.24, 42.12], [-12.15, -5.8, 39.24], [-1.3, -2.97, 37.93], [-8.95, 5.2, 35.52], [-12.18, -5.82, 34.21], [-1.4, -3.05, 31.36], [-9.02, 5.15, 30.12], [-5.26, -11.96, 43.45], [-4.04, -10.19, 42.12], [-11.78, -2.08, 39.24], [-5.38, -12.02, 37.93], [-4.13, -10.24, 35.52], [-11.81, -2.09, 34.21], [-1.01, 0.72, 31.44], [-4.27, -10.34, 30.01], [-4.89, -8.24, 43.45], [-3.67, -6.47, 42.12], [-2.52, -4.74, 39.24], [-5.01, -8.29, 37.93], [-3.76, -6.52, 35.52], [-2.54, -4.75, 34.21], [-5.05, -8.37, 31.39], [-3.96, -6.51, 30.07], [-4.52, -4.51, 43.45], [-3.3, -2.74, 42.12], [-2.15, -1.01, 39.24], [-4.64, -4.57, 37.93], [-3.39, -2.79, 35.52], [-2.17, -1.03, 34.21], [-4.71, -4.66, 31.6], [-3.6, -2.88, 30.2], [-4.15, -0.78, 43.45], [-2.93, 0.98, 42.12], [-6.22, -10.06, 39.24], [-4.26, -0.84, 37.93], [-3.02, 0.94, 35.52], [-6.24, -10.08, 34.21], [-4.31, -0.91, 31.62], [-3.19, 0.89, 30.25], [-8.23, -9.83, 43.45], [-7.0, -8.07, 42.12], [-5.85, -6.33, 39.24], [-8.34, -9.89, 37.93], [-7.1, -8.11, 35.52], [-5.88, -6.35, 34.21], [-3.98, 2.77, 31.72], [-7.32, -8.14, 30.41], [-7.86, -6.11, 43.45], [-6.63, -4.34, 42.12], [-5.48, -2.61, 39.24], [-7.97, -6.16, 37.93], [-6.73, -4.39, 35.52], [-5.51, -2.63, 34.21], [-8.1, -6.17, 31.79], [-6.88, -4.46, 30.4], [-7.49, -2.38, 43.45], [-6.26, -0.61, 42.12], [-5.11, 1.12, 39.24], [-7.6, -2.44, 37.93], [-6.36, -0.66, 35.52], [-5.14, 1.1, 34.21], [-7.7, -2.49, 31.74], [-6.48, -0.7, 30.43], [-7.11, 1.34, 43.45], [-5.89, 3.11, 42.12], [-9.19, -7.93, 39.24], [-7.23, 1.29, 37.93], [-5.99, 3.07, 35.52], [-9.22, -7.95, 34.22], [-7.41, 1.26, 31.66], [-6.07, 2.95, 30.35], [-11.19, -7.71, 43.45], [-9.96, -5.94, 42.12], [-8.82, -4.21, 39.24], [-11.3, -7.76, 37.93], [-10.06, -5.98, 35.52], [-8.85, -4.22, 34.21], [-6.96, 4.97, 31.54], [-10.09, -6.06, 30.27], [-10.82, -3.98, 43.45], [-9.59, -2.21, 42.12], [-8.45, -0.48, 39.24], [-10.93, -4.04, 37.93], [-9.69, -2.26, 35.52], [-8.48, -0.49, 34.21], [-11.09, -4.07, 31.43], [-9.69, -2.36, 30.19], [-10.45, -0.25, 43.45], [-9.22, 1.52, 42.12], [-8.08, 3.25, 39.24], [-10.56, -0.31, 37.93], [-9.32, 1.47, 35.52], [-8.11, 3.24, 34.22], [-10.68, -0.36, 31.33], [-9.37, 1.37, 30.07]], "largest_force_eV_per_A": 0.028}, "notes_on_the_results": {"warnings": ["r²SCAN inverts InGaSb₂'s bands, at least with spin–orbit coupling, so its shifts are those of its p and s levels at Γ, which were told apart once beforehand. Its edges are less sure for that.", "The Fermi level has reached r²SCAN's own conduction band, whose carriers hold it back, so the barriers are less sure. The edges are read just behind the relaxed atoms.", "A negative barrier's size isn't reliable, since the edges were corrected after the charge had settled, and the k-mesh misses the band's extremum. It means that there is little or no barrier, and that the other is about the gap.", "As has few states at its Fermi level, which its faces, strain or doping can therefore move, and it's calculated without spin–orbit coupling."]}, "run_times": ["structure search with the learned potential PET-MAD and D3 (196 atoms): 330 s on 16 vCPUs (AMD EPYC).", "r²SCAN+rVV10 potentials and edges of a bulk crystal in our DFT code (4 atoms): 4 s on 16 vCPUs (AMD EPYC).", "HSE06 band edges of a bulk crystal in our DFT code (4 atoms): 6 s on 16 vCPUs (AMD EPYC).", "r²SCAN+rVV10 relaxation of a slab in our DFT code, 5 runs (96 to 196 atoms): 166 to 1,804 s each on 16 vCPUs (Intel Xeon).", "r²SCAN+rVV10 single point of a slab in our DFT code, 2 runs (196 atoms): 400 to 896 s each on 60 vCPUs (AMD EPYC, Intel Xeon).", "r²SCAN+rVV10 single point of a slab in our DFT code, 3 runs (96 to 100 atoms): 214 to 335 s each on 16 vCPUs (Intel Xeon)."]}